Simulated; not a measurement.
{"series": "Wet etching by HO₂⁻, keeping its O–O bond, with 3 further water molecules: MH–H with two M′H₃ groups", "what_changes": "the elements M and M′", "about": "These values are gathered from the members' own records, and the series may have further members that aren't given here. A pair of members is compared in the methods that have both. The methods disagree on it if two put it in opposite orders, each by more than any stated margin, and it's otherwise too close to tell if one is within that margin. Signs are counted likewise. A percentage is null where the mean size is within the margin. Agreement between methods doesn't show that they're right.", "quantities": [{"quantity": "the free-energy barrier at 25 °C, in kJ/mol, as the largest rise from the separate reactants, their complex or an intermediate", "methods_and_checks": ["Each cluster is a free molecule, whose name gives the bond that breaks after a dash, or as atoms 1 and 2 of its SMILES, and one step's rate isn't a film's etch rate. The functionals' values are def2-TZVPD single points by PySCF 2.15.1, in SMD water unless another continuum is named, on B3LYP-D4's structures, which a learned potential proposed, and with B3LYP-D4's vibrations. Any CCSD(T) is Psi4 1.11's DLPNO, with MP2's correction to the basis limit and ωB97M-V's solvation. The separate reactants are the cluster alone, and the etchant with its waters, each at 1 mol/L but for water, which is pure. Every method's barrier is along the path whose top is the lowest found by ωB97M-V, though it may start from a minimum beside that path, and every method's highest free energy is on that same path, which needn't be the lowest by the other methods. These calculations missed their check against measurements. ωB97M-V's barriers are 13 kJ/mol (17%) off on average for molecules in water, and order 49 of 53 clearly different pairs rightly, but its differences are about as far off as the measured ones are large. Against films' etch rates it's 27 kJ/mol (30%) off for Si, Ge and their compounds, and 44 (54%) too low for metals' oxides. It orders only 24 of 35 clear pairs of films rightly, and wrongly makes nitride faster than silica in dilute HF, and Ge slower than Si in H₂O₂."], "members": [{"member": "SiH(SiH₃)₂–H", "note": "Associative.", "ωB97M-V": 89.1, "PBE0-D3(BJ)": 78.4, "r²SCAN-D4": 67.5, "LC-ωPBE-D3(BJ)": 93.9, "CCSD(T)": 95.0, "ωB97M-V in C-PCM": 81.9}, {"member": "GeH(GeH₃)₂–H", "note": "Direct.", "ωB97M-V": 145.8, "PBE0-D3(BJ)": 131.3, "r²SCAN-D4": 117.7, "LC-ωPBE-D3(BJ)": 152.2, "ωB97M-V in C-PCM": 137.6}], "agreement": {"margin": 4.0, "all methods": {"on_each_member's_sign": {"agree": 2, "disagree": 0}, "on_each_pair's_order": {"agree": 1, "disagree": 0}}, "PBE0-D3(BJ) against ωB97M-V": {"on_each_member's_sign": {"agree": 2, "disagree": 0}, "on_each_pair's_order": {"agree": 1, "disagree": 0}, "mean_difference": -12.6, "mean_absolute_difference_as_percent_of_the_mean_size": 10.7, "mean_absolute_difference_in_changes_between_members_as_percent_of_their_mean_size": 6.7}, "r²SCAN-D4 against ωB97M-V": {"on_each_member's_sign": {"agree": 2, "disagree": 0}, "on_each_pair's_order": {"agree": 1, "disagree": 0}, "mean_difference": -24.9, "mean_absolute_difference_as_percent_of_the_mean_size": 21.2, "mean_absolute_difference_in_changes_between_members_as_percent_of_their_mean_size": 11.5}, "LC-ωPBE-D3(BJ) against ωB97M-V": {"on_each_member's_sign": {"agree": 2, "disagree": 0}, "on_each_pair's_order": {"agree": 1, "disagree": 0}, "mean_difference": 5.6, "mean_absolute_difference_as_percent_of_the_mean_size": 4.8, "mean_absolute_difference_in_changes_between_members_as_percent_of_their_mean_size": 2.8}, "ωB97M-V in C-PCM against ωB97M-V": {"on_each_member's_sign": {"agree": 2, "disagree": 0}, "on_each_pair's_order": {"agree": 1, "disagree": 0}, "mean_difference": -7.7, "mean_absolute_difference_as_percent_of_the_mean_size": 6.6, "mean_absolute_difference_in_changes_between_members_as_percent_of_their_mean_size": 1.8}}}, {"quantity": "the path's highest free energy above the separate reactants at 25 °C, in kJ/mol", "methods_and_checks": ["Each cluster is a free molecule, whose name gives the bond that breaks after a dash, or as atoms 1 and 2 of its SMILES, and one step's rate isn't a film's etch rate. The functionals' values are def2-TZVPD single points by PySCF 2.15.1, in SMD water unless another continuum is named, on B3LYP-D4's structures, which a learned potential proposed, and with B3LYP-D4's vibrations. Any CCSD(T) is Psi4 1.11's DLPNO, with MP2's correction to the basis limit and ωB97M-V's solvation. The separate reactants are the cluster alone, and the etchant with its waters, each at 1 mol/L but for water, which is pure. Every method's barrier is along the path whose top is the lowest found by ωB97M-V, though it may start from a minimum beside that path, and every method's highest free energy is on that same path, which needn't be the lowest by the other methods. These calculations missed their check against measurements. ωB97M-V's barriers are 13 kJ/mol (17%) off on average for molecules in water, and order 49 of 53 clearly different pairs rightly, but its differences are about as far off as the measured ones are large. Against films' etch rates it's 27 kJ/mol (30%) off for Si, Ge and their compounds, and 44 (54%) too low for metals' oxides. It orders only 24 of 35 clear pairs of films rightly, and wrongly makes nitride faster than silica in dilute HF, and Ge slower than Si in H₂O₂."], "members": [{"member": "SiH(SiH₃)₂–H", "ωB97M-V": 89.1, "PBE0-D3(BJ)": 78.4, "r²SCAN-D4": 67.5, "LC-ωPBE-D3(BJ)": 93.9, "CCSD(T)": 95.0, "ωB97M-V in C-PCM": 81.9}, {"member": "GeH(GeH₃)₂–H", "ωB97M-V": 145.8, "PBE0-D3(BJ)": 131.3, "r²SCAN-D4": 117.7, "LC-ωPBE-D3(BJ)": 152.2, "ωB97M-V in C-PCM": 137.6}], "agreement": {"margin": 4.0, "all methods": {"on_each_member's_sign": {"agree": 2, "disagree": 0}, "on_each_pair's_order": {"agree": 1, "disagree": 0}}, "PBE0-D3(BJ) against ωB97M-V": {"on_each_member's_sign": {"agree": 2, "disagree": 0}, "on_each_pair's_order": {"agree": 1, "disagree": 0}, "mean_difference": -12.6, "mean_absolute_difference_as_percent_of_the_mean_size": 10.7, "mean_absolute_difference_in_changes_between_members_as_percent_of_their_mean_size": 6.7}, "r²SCAN-D4 against ωB97M-V": {"on_each_member's_sign": {"agree": 2, "disagree": 0}, "on_each_pair's_order": {"agree": 1, "disagree": 0}, "mean_difference": -24.9, "mean_absolute_difference_as_percent_of_the_mean_size": 21.2, "mean_absolute_difference_in_changes_between_members_as_percent_of_their_mean_size": 11.5}, "LC-ωPBE-D3(BJ) against ωB97M-V": {"on_each_member's_sign": {"agree": 2, "disagree": 0}, "on_each_pair's_order": {"agree": 1, "disagree": 0}, "mean_difference": 5.6, "mean_absolute_difference_as_percent_of_the_mean_size": 4.8, "mean_absolute_difference_in_changes_between_members_as_percent_of_their_mean_size": 2.8}, "ωB97M-V in C-PCM against ωB97M-V": {"on_each_member's_sign": {"agree": 2, "disagree": 0}, "on_each_pair's_order": {"agree": 1, "disagree": 0}, "mean_difference": -7.7, "mean_absolute_difference_as_percent_of_the_mean_size": 6.6, "mean_absolute_difference_in_changes_between_members_as_percent_of_their_mean_size": 1.8}}}]}